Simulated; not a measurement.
{"material": "amorphous Si₄₅Ta₃₃Al₂₂ oxide", "family": "silicate, aluminate and oxynitride glasses", "design": {"Al": 22, "Mg": 0, "Sr": 0, "La": 0, "Y": 0, "Sc": 0, "Ta": 33, "Ti": 0, "nitrogen": 0}, "nominal_atomic_percent": {"Si": 14.73, "Ta": 10.8, "Al": 7.2, "O": 67.27}, "method": "One small cell of this glass, which a learned potential quenched from the melt. r²SCAN in the DFT code relaxed the atoms without spin, in a cell whose volume the potential had set, and HSE06 was run on the result. A gap lies between a cell's highest filled and lowest empty levels at Γ, so tail and defect states count. The formation energy is from the elements' crystals and O₂ and N₂ molecules, with no correction. The quench is many orders of magnitude faster than any real melt's, and the glass has no hydrogen or pores, so a deposited film may be denser or lighter. This composition may crystallise or unmix when it is really melted.", "check_against_measurements": "None of these values has been checked against measurements.", "atoms_in_the_cell": {"Al": 6, "O": 53, "Si": 12, "Ta": 8}, "shows_crystalline_order": false, "formation_energy_ev_per_atom": -2.934, "r2scan_gap_ev": 3.97, "hse06_gap_ev": 5.073, "relaxation": {"converged": true, "steps": 11, "energy_change_ev": -0.351, "largest_force_left_ev_per_angstrom": 0.049}, "structure_from_the_learned_potential": {"cubic_cell_side_angstrom": 10.68, "positions_angstrom": {"Al": [[4.936, 1.229, 5.556], [3.312, 7.283, 9.667], [4.396, 6.362, 7.263], [7.783, 9.167, 0.898], [9.004, 2.872, 5.156], [1.192, 7.83, 4.901]], "O": [[4.431, 7.378, 5.782], [1.875, 9.146, 5.754], [7.564, 6.408, 8.943], [6.634, 3.273, 8.103], [7.517, 9.336, 4.936], [6.744, 8.089, 0.018], [7.528, 2.423, 10.404], [10.402, 3.246, 6.105], [0.822, 10.673, 1.207], [3.367, 4.942, 7.054], [9.248, 1.232, 1.702], [4.98, 7.092, 8.89], [6.71, 3.04, 2.449], [1.486, 2.542, 7.995], [0.909, 0.903, 6.189], [3.14, 5.855, 10.59], [2.14, 2.098, 2.175], [10.547, 7.321, 8.104], [4.987, 8.613, 3.349], [9.216, 3.598, 8.816], [4.95, 3.025, 6.008], [6.009, 0.448, 6.694], [6.794, 6.501, 4.066], [5.732, 5.59, 0.235], [9.42, 3.36, 3.512], [3.394, 0.577, 5.465], [4.317, 6.558, 2.231], [8.536, 6.779, 6.005], [8.284, 9.125, 7.575], [1.025, 4.497, 2.525], [10.224, 8.304, 4.508], [8.631, 1.147, 5.328], [2.102, 7.817, 3.313], [6.697, 10.377, 1.635], [4.06, 4.926, 4.457], [3.195, 8.431, 0.293], [9.584, 6.001, 3.265], [7.551, 3.657, 5.663], [2.554, 7.128, 8.124], [2.303, 3.119, 5.493], [5.868, 5.433, 6.758], [3.634, 4.091, 1.629], [5.75, 0.771, 4.068], [8.246, 1.187, 8.093], [8.026, 8.445, 2.547], [0.822, 5.036, 8.437], [10.457, 1.559, 10.038], [1.311, 0.192, 3.807], [9.188, 9.852, 0.131], [9.335, 4.305, 1.212], [1.444, 3.62, 0.13], [1.158, 6.439, 5.975], [3.227, 10.362, 2.195]], "Si": [[4.247, 5.439, 0.975], [6.339, 3.918, 6.641], [6.287, 6.784, 9.907], [3.575, 4.045, 5.761], [1.084, 2.482, 6.401], [2.073, 3.6, 1.629], [10.095, 0.46, 0.514], [1.174, 6.391, 7.585], [10.081, 4.582, 2.664], [7.923, 2.603, 8.838], [1.924, 10.668, 5.322], [1.833, 0.542, 2.342]], "Ta": [[6.453, 9.902, 3.41], [0.397, 3.34, 9.275], [4.987, 6.583, 4.204], [8.726, 7.331, 7.73], [8.146, 2.78, 1.492], [3.362, 8.482, 2.157], [8.667, 7.428, 4.095], [7.798, 0.078, 6.585]]}}, "structure_relaxed_by_dft": {"cubic_cell_side_angstrom": 10.68, "positions_angstrom": {"Al": [[4.959, 1.199, 5.451], [3.375, 7.223, 9.774], [4.332, 6.382, 7.274], [7.776, 9.143, 0.85], [8.985, 2.832, 4.942], [1.275, 7.783, 4.954]], "O": [[4.356, 7.395, 5.799], [1.9, 9.137, 5.788], [7.551, 6.335, 8.832], [6.671, 3.483, 7.939], [7.609, 9.286, 4.897], [6.846, 7.98, 10.649], [7.419, 2.571, 10.282], [10.328, 3.166, 5.976], [0.656, 0.093, 1.329], [3.447, 4.873, 7.177], [8.913, 1.163, 1.763], [5.003, 6.975, 8.9], [6.803, 3.297, 2.316], [1.218, 2.59, 8.089], [0.95, 0.85, 6.342], [3.208, 5.817, 0.038], [2.122, 2.1, 2.32], [10.535, 7.382, 8.113], [5.031, 8.612, 3.457], [9.204, 3.694, 8.747], [4.944, 2.989, 5.961], [6.053, 0.447, 6.6], [6.848, 6.529, 4.052], [5.789, 5.539, 0.272], [9.446, 3.351, 3.31], [3.402, 0.578, 5.384], [4.436, 6.484, 2.364], [8.582, 6.803, 6.009], [8.272, 9.153, 7.581], [1.086, 4.542, 2.498], [10.307, 8.193, 4.484], [8.617, 1.107, 5.21], [2.169, 7.738, 3.351], [6.575, 10.228, 1.568], [3.941, 4.869, 4.52], [3.38, 8.369, 0.399], [9.549, 5.995, 3.168], [7.514, 3.623, 5.42], [2.588, 7.137, 8.221], [2.253, 3.083, 5.669], [5.795, 5.475, 6.35], [3.719, 4.033, 1.716], [5.807, 0.748, 3.982], [8.208, 1.328, 7.974], [8.106, 8.505, 2.525], [0.833, 5.138, 8.611], [10.24, 1.754, 10.273], [1.194, 0.219, 3.914], [9.151, 9.888, 0.093], [9.507, 4.34, 1.032], [1.582, 3.517, 0.164], [1.235, 6.426, 6.085], [3.061, 10.288, 2.275]], "Si": [[4.336, 5.398, 1.085], [6.351, 3.94, 6.425], [6.341, 6.678, 9.892], [3.541, 4.0, 5.846], [0.969, 2.453, 6.472], [2.147, 3.576, 1.678], [9.929, 0.524, 0.623], [1.178, 6.435, 7.694], [10.135, 4.61, 2.538], [7.889, 2.745, 8.745], [1.915, 10.664, 5.371], [1.725, 0.55, 2.445]], "Ta": [[6.506, 9.853, 3.377], [0.313, 3.443, 9.436], [5.054, 6.434, 4.377], [8.721, 7.375, 7.711], [8.171, 2.879, 1.343], [3.452, 8.463, 2.263], [8.694, 7.461, 4.048], [7.841, 0.114, 6.547]]}}, "run_times": ["a learned potential's quench at 7 K/ps in LAMMPS, 4 melts to a run, 4 runs (400 to 401 atoms): 4,113 to 4,264 s each on 4 vCPUs (AMD EPYC).", "a learned potential's quench of 6 small cells in LAMMPS (79 atoms): 195 s on 4 vCPUs (AMD EPYC).", "r²SCAN relaxation, 6 runs (77 to 80 atoms): 37 to 75 s each on 16 vCPUs (AMD EPYC).", "r²SCAN single point, 6 runs (77 to 80 atoms): 9 to 37 s each on 16 vCPUs (AMD EPYC, Intel Xeon).", "HSE06 single point, 6 runs (77 to 80 atoms): 13 to 60 s each on 16 vCPUs (AMD EPYC, Intel Xeon)."]}